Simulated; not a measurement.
{"material": "R-3m NaN₃(01-12) on R-3c Ga₂O₃(01-12)", "family": "junctions of semiconductors and insulators", "design": {"substrate": "Ga2O3 R-3c", "film": "NaN3", "fit": 1}, "method": "One abrupt interface between two stoichiometric slabs in vacuum, at 0 K, with the film strained to the substrate. Indices are on the axes of each space group's standard setting. Each crystal was relaxed beforehand in r²SCAN+rVV10 in VASP. The learned potential PET-MAD ranked its faces and endings, and with D3 chose the arrangement, and but for magnetic metals and some other magnets set the film's thinning and inner displacements and each slab's far face, which DFT holds as they are. r²SCAN+rVV10 in our DFT code (PAW, 480 eV, dipole correction) relaxed up to 6 Å on each side of the interface, and the same atoms of each slab alone, for up to three pairs of endings. The values are those of the pair with the highest work of separation less the cost of its two cuts, which is the potential's less what the bare slabs gain in DFT. Band edges are those of the unstrained bulk crystals in HSE06, plus any spin–orbit shift from r²SCAN in VASP, lined up by the atoms' potentials in each slab's middle, and followed to the interface along any field there.", "check_against_measurements": {"summary": "The valence offsets were compared with published measurements on 103 pairs, whatever face was measured, and the conduction offsets on 40, many of them derived from measured gaps. They were 0.91 and 0.93 eV off (root mean square). Half of the valence offsets were within 0.38 eV, but 19 missed by over 1 eV, and the worst by 3.9 eV. Sorted afterwards, those with a face that is said to be made neutral by a partly filled plane, or with a warning of a field, did no better than predicting no change, and those with a gap of over 6 eV were about 1.2 eV off. The work and the dipole are unchecked. About a fifth of the library was added after this comparison: most of its magnets, ordered alloys and semimetals, every crystal of over 24 atoms, and those with Pr, Nd or a noble gas.", "properties": {"valence offset": {"bar": "missed, with a mean error in a change of 0.92 eV, against a bar of 0.35 and 1.76 for predicting no change", "least_change_taken_as_resolved": "0.95 eV"}, "conduction offset": {"bar": "missed, with a mean error in a change of 0.70 eV, against a bar of 0.35 and 1.42 for predicting no change", "least_change_taken_as_resolved": "0.95 eV"}}}, "known_limit": "Our DFT code often warns that a k-mesh, which is shifted off Γ, lacks the crystal's symmetry. For 107 bulk crystals with that warning, the HSE06 gaps were within 0.1 eV of VASP's. Its effect on the slabs is untested.", "warnings": ["Nothing tests how far the two crystals would react in time, or whether this interface could be grown. Other faces, endings or oxygen contents can give very different values."], "caution": "Some of these results are doubtful; see the notes after them.", "substrate": {"formula": "Ga2O3", "space_group": "R-3c", "lattice_lengths_A": [4.985, 4.985, 13.421], "face": "(01-12)", "cells_in_the_ending": 1, "outer_planes_before_relaxing": "O₂, Ga₂ at 0.3 Å, O₂ at 1.1 Å, Ga₂ at 1.9 Å", "on_the_relaxed_bare_face": "each element's outermost atom lies at a depth of 0.0 Å for O and 0.4 Å for Ga", "hse06_gap_eV": 4.63, "r2scan_rvv10_gap_without_spin_orbit_coupling_eV": 3.53, "spin_orbit_coupling_included": true, "bare_ionisation_energy_eV": 8.15, "bare_electron_affinity_eV": 3.51}, "film": {"formula": "NaN3", "space_group": "R-3m", "lattice_lengths_A": [3.551, 3.551, 15.253], "face": "(01-12)", "cells_in_the_ending": 1, "outer_planes_before_relaxing": "N, NaN at 0.4 Å, N at 0.9 Å, N at 2.9 Å", "on_the_relaxed_bare_face": "each element's outermost atom lies at a depth of 0.0 Å for N and 0.4 Å for Na", "note": "The lattice lengths are the unstrained crystal's, and the bare levels the strained film's.", "hse06_gap_eV": 5.24, "r2scan_rvv10_gap_without_spin_orbit_coupling_eV": 4.34, "spin_orbit_coupling_included": false, "bare_ionisation_energy_eV": 6.01, "bare_electron_affinity_eV": 0.78}, "fit": "4 cells of NaN₃(01-12) on 3 of Ga₂O₃(01-12), with [2-1-10] along [20-2-1], in 79.6 Å² and 262 atoms; the film is strained by +4.7% and −2.5% in the plane and +1.0% along its normal", "values": {"valence_offset_eV": 0.45, "conduction_offset_eV": 1.05, "work_of_separation_J_per_m2": 0.83, "shortest_distance_across_A": 2.09, "interface_dipole_eV": -1.69, "alignment": "staggered (type II), with the lower conduction edge in Ga₂O₃ and the higher valence edge in NaN₃"}, "standard_errors": {}, "definitions": {"valence_offset_eV": "The film's valence edge less the substrate's.", "conduction_offset_eV": "The film's conduction edge less the substrate's.", "work_of_separation_J_per_m2": "The energy to part the interface into two relaxed slabs, with the film still strained.", "shortest_distance_across_A": "The shortest distance between an atom of the substrate and one of the film.", "interface_dipole_eV": "How far joining raises the film's levels against the substrate's, from where a common vacuum level puts them."}, "search": ["the learned potential PET-MAD, with D3's dispersion, relaxed 32 placings, and has a work of separation of 0.85 J/m² for this one", "Ga₂O₃ ends, before relaxing and in one cell of its face, in O₂, Ga₂ at 0.3 Å, O₂ at 1.1 Å, Ga₂ at 1.9 Å", "NaN₃ ends, before relaxing and in one cell of its face, in N, NaN at 0.4 Å, N at 0.9 Å, N at 2.9 Å"], "other_endings": [], "bonding": "shortest distance across 2.09 Å (N–Ga, the film's atom first); contacts within 1.17 times their covalent radii and 0.7 Å of both atoms' shortest: N–Ga 3.8 per nm² at 2.09–2.17 Å, Na–O 5.0 per nm² at 2.23–2.49 Å, Na–Ga 1.3 per nm² at 3.09 Å", "structure": {"cell_A": [[4.985, 5.32, 0.0], [-9.971, 5.32, 0.0], [0.0, 0.0, 50.4]], "symbols": "O O Ga Ga O O Ga Ga O O O O Ga Ga O O Ga Ga O O O O Ga Ga O O Ga Ga O O O O Ga Ga O O Ga Ga O O O O Ga Ga O O Ga Ga O O O O Ga Ga O O Ga Ga O O O O Ga Ga O O Ga Ga O O O O Ga Ga O O Ga Ga O O O O Ga Ga O O Ga Ga O O O O Ga Ga O O Ga Ga O O O O Ga Ga O O Ga Ga O O O O Ga Ga O O Ga Ga O O O O Ga Ga O O Ga Ga O O O O Ga Ga O O Ga Ga O O O O Ga Ga O O Ga Ga O O N Na N N N Na N N N Na N N N Na N N N Na N N N Na N N N Na N N N Na N N N Na N N N Na N N N Na N N N Na N N N Na N N N Na N N N Na N N N Na N N N Na N N N Na N N N Na N N N Na N N N Na N N N Na N N N Na N N N Na N N N Na N N N Na N N N Na N N N Na N N", "substrate_atoms": 150, "positions_from_the_learned_potential_A": [[-4.25, 8.84, 6.88], [-3.22, 6.18, 6.87], [-2.67, 7.96, 7.3], [-4.81, 5.3, 7.3], [-0.96, 6.75, 7.86], [-6.52, 4.09, 7.86], [-5.03, 2.93, 8.68], [-2.45, 5.59, 8.68], [-3.27, 7.51, 9.11], [-4.2, 10.17, 9.11], [-1.72, 5.75, 10.46], [-5.75, 3.09, 10.46], [-4.98, 4.99, 10.83], [-2.49, 7.65, 10.83], [-3.47, 9.11, 11.59], [-4.01, 6.45, 11.59], [-7.48, 5.26, 12.35], [-0.0, 7.92, 12.35], [-5.74, 4.5, 12.69], [-1.74, 7.16, 12.69], [-4.23, 8.08, 14.12], [-3.25, 5.42, 14.12], [-2.49, 7.32, 14.46], [-4.99, 4.66, 14.46], [-0.98, 6.13, 15.22], [-6.5, 3.47, 15.22], [-0.0, 7.6, 15.98], [-7.48, 4.94, 15.98], [-3.25, 6.84, 16.32], [-4.23, 9.5, 16.32], [-6.72, 5.1, 17.75], [-0.76, 7.76, 17.75], [-4.99, 4.33, 18.09], [-2.49, 6.99, 18.09], [-3.48, 8.47, 18.82], [-4.01, 5.81, 18.83], [-7.48, 4.61, 19.6], [-0.0, 7.26, 19.58], [-5.75, 3.86, 19.96], [-1.73, 6.5, 19.95], [-4.2, 7.43, 21.28], [-8.26, 4.74, 21.35], [-2.47, 6.62, 21.72], [-4.98, 4.01, 21.72], [-0.98, 5.47, 22.58], [-1.54, 8.12, 22.5], [0.09, 6.99, 23.09], [-7.61, 4.23, 23.15], [-3.28, 6.13, 23.52], [-4.26, 8.73, 23.58], [0.73, 3.52, 6.88], [-8.21, 6.18, 6.87], [2.32, 2.64, 7.3], [-9.79, 5.3, 7.3], [-5.94, 6.75, 7.86], [3.45, 4.09, 7.86], [-5.03, 8.25, 8.68], [-7.43, 5.59, 8.68], [1.71, 2.19, 9.11], [0.78, 4.85, 9.11], [-6.71, 5.75, 10.46], [-5.75, 8.41, 10.46], [-4.98, 10.3, 10.83], [-7.48, 7.65, 10.83], [1.51, 3.79, 11.59], [0.98, 1.13, 11.59], [2.49, 5.26, 12.35], [-4.99, 7.92, 12.35], [-5.74, 9.82, 12.69], [-6.72, 7.16, 12.69], [0.76, 2.76, 14.12], [-8.23, 5.42, 14.12], [-7.48, 7.32, 14.46], [-4.99, 9.98, 14.46], [-5.97, 6.13, 15.22], [-6.5, 8.79, 15.22], [-4.99, 7.6, 15.98], [2.49, 4.94, 15.98], [-8.23, 6.84, 16.32], [0.76, 4.18, 16.32], [3.25, 5.1, 17.75], [-5.74, 7.76, 17.75], [-4.99, 9.65, 18.09], [-7.48, 6.99, 18.09], [1.51, 3.14, 18.84], [-8.99, 5.8, 18.84], [2.48, 4.61, 19.61], [-5.0, 7.27, 19.58], [-5.76, 9.17, 19.97], [-6.72, 6.51, 19.98], [0.76, 2.05, 21.37], [1.73, 4.74, 21.34], [-7.48, 6.64, 21.77], [-5.03, 9.35, 21.73], [-5.96, 5.47, 22.54], [-6.51, 8.12, 22.57], [-4.86, 6.97, 23.02], [2.4, 4.35, 23.2], [-8.18, 6.03, 23.62], [0.78, 3.45, 23.52], [-4.25, 3.52, 6.88], [1.76, 6.18, 6.87], [-2.67, 2.64, 7.3], [0.18, 5.3, 7.3], [-0.96, 1.43, 7.86], [-1.53, 4.09, 7.86], [-0.04, 2.93, 8.68], [2.54, 5.59, 8.68], [-3.27, 2.19, 9.11], [-4.2, 4.85, 9.11], [3.26, 5.75, 10.46], [-0.77, 3.09, 10.46], [0.0, 4.99, 10.83], [-2.49, 2.33, 10.83], [-3.47, 3.79, 11.59], [0.98, 6.45, 11.59], [-2.49, 5.26, 12.35], [-0.0, 2.6, 12.35], [-0.76, 4.5, 12.69], [-1.74, 1.84, 12.69], [-4.23, 2.76, 14.12], [1.74, 5.42, 14.12], [-2.49, 2.0, 14.46], [-0.0, 4.66, 14.46], [-0.98, 0.81, 15.22], [-1.51, 3.47, 15.22], [-0.0, 2.28, 15.98], [-2.49, 4.94, 15.98], [1.74, 6.84, 16.32], [-4.23, 4.18, 16.32], [-1.74, 5.1, 17.75], [-0.76, 2.44, 17.75], [-0.0, 4.33, 18.09], [-2.49, 1.67, 18.09], [-3.47, 3.15, 18.82], [0.98, 5.8, 18.82], [-2.48, 4.6, 19.6], [0.01, 1.95, 19.62], [-0.75, 3.84, 19.98], [-1.73, 1.19, 19.97], [0.78, 7.41, 21.29], [-3.24, 4.76, 21.32], [-2.46, 1.37, 21.74], [-0.02, 3.98, 21.77], [4.01, 5.48, 22.58], [-1.52, 2.83, 22.58], [0.14, 1.64, 23.26], [-2.63, 4.31, 23.25], [1.7, 6.15, 23.5], [-4.28, 3.45, 23.49], [-0.99, 8.38, 43.53], [-3.56, 3.31, 43.16], [-6.65, 3.95, 43.19], [-7.33, 4.85, 42.86], [-3.87, 3.67, 40.78], [1.06, 6.49, 40.37], [-4.55, 4.47, 40.27], [-5.23, 5.28, 39.75], [0.62, 7.2, 38.14], [-5.91, 5.3, 37.36], [-0.27, 7.37, 37.39], [-1.16, 7.54, 36.65], [-6.08, 6.36, 35.26], [-1.39, 8.45, 34.48], [-3.23, 2.54, 34.51], [-4.12, 2.71, 33.77], [-6.54, 4.2, 32.38], [-4.34, 3.62, 31.6], [-7.43, 4.36, 31.63], [0.4, 5.86, 30.89], [-4.91, 3.72, 29.11], [0.04, 6.53, 28.56], [-5.66, 4.51, 28.67], [-6.4, 5.3, 28.23], [-0.36, 6.95, 25.59], [-6.88, 5.72, 25.75], [-1.07, 7.88, 25.49], [-1.78, 8.8, 25.36], [2.75, 4.39, 43.53], [-4.8, 9.96, 43.16], [2.08, 5.28, 43.19], [1.39, 6.18, 42.86], [-5.12, 10.32, 40.78], [-5.17, 7.82, 40.37], [-0.81, 0.48, 40.27], [-1.49, 1.29, 39.75], [-5.62, 8.53, 38.14], [-2.17, 1.31, 37.36], [-6.51, 8.7, 37.39], [2.57, 3.55, 36.65], [-2.34, 2.37, 35.26], [2.35, 4.46, 34.48], [-4.48, 9.19, 34.51], [-5.37, 9.36, 33.77], [2.19, 5.53, 32.38], [4.38, 4.95, 31.6], [1.29, 5.69, 31.63], [-5.83, 7.19, 30.89], [3.67, 5.1, 29.18], [-6.22, 7.8, 28.68], [3.07, 5.91, 28.6], [-2.53, 1.41, 28.01], [-6.34, 7.88, 26.32], [-2.79, 1.74, 25.48], [3.18, 3.51, 25.82], [2.72, 4.46, 25.32], [-3.48, 5.72, 43.53], [-1.06, 5.97, 43.16], [-4.16, 6.61, 43.19], [-4.84, 7.51, 42.86], [-1.38, 6.33, 40.78], [-1.43, 3.83, 40.37], [-2.05, 7.13, 40.27], [-2.74, 7.94, 39.75], [-1.88, 4.54, 38.14], [-3.42, 7.96, 37.36], [-2.77, 4.71, 37.39], [-3.66, 4.88, 36.65], [-3.58, 9.02, 35.26], [-3.88, 5.79, 34.48], [-0.74, 5.2, 34.51], [-1.63, 5.37, 33.77], [-4.05, 6.86, 32.38], [-1.85, 6.28, 31.6], [-4.94, 7.02, 31.63], [-2.09, 3.21, 30.89], [-2.36, 6.36, 29.19], [-2.45, 3.89, 28.61], [-3.07, 7.19, 28.75], [-3.77, 8.01, 28.31], [-2.27, 4.18, 25.36], [-3.99, 8.12, 25.82], [-3.09, 4.88, 25.87], [-3.89, 5.54, 26.37], [0.26, 1.73, 43.53], [-7.3, 7.3, 43.16], [-0.42, 2.62, 43.19], [-1.1, 3.52, 42.86], [-7.61, 7.66, 40.78], [-7.67, 5.16, 40.37], [1.68, 3.14, 40.27], [1.0, 3.95, 39.75], [-8.11, 5.87, 38.14], [0.32, 3.97, 37.36], [-9.0, 6.04, 37.39], [0.08, 0.89, 36.65], [0.15, 5.03, 35.26], [-0.14, 1.8, 34.48], [-6.97, 6.53, 34.51], [-7.86, 6.7, 33.77], [-0.31, 2.87, 32.38], [1.89, 2.29, 31.6], [-1.2, 3.03, 31.63], [-8.32, 4.54, 30.89], [1.25, 2.44, 29.17], [-8.78, 5.16, 28.72], [0.65, 3.25, 28.58], [0.05, 4.07, 27.99], [-9.29, 5.27, 26.47], [0.08, 4.36, 25.45], [0.13, 0.78, 25.88], [-0.43, 1.63, 25.28]], "relaxed_positions_A": [[-4.25, 8.84, 6.88], [-3.22, 6.18, 6.87], [-2.67, 7.96, 7.3], [-4.81, 5.3, 7.3], [-0.96, 6.75, 7.86], [-6.52, 4.09, 7.86], [-5.03, 2.93, 8.68], [-2.45, 5.59, 8.68], [-3.27, 7.51, 9.11], [-4.2, 10.17, 9.11], [-1.72, 5.75, 10.46], [-5.75, 3.09, 10.46], [-4.98, 4.99, 10.83], [-2.49, 7.65, 10.83], [-3.47, 9.11, 11.59], [-4.01, 6.45, 11.59], [-7.48, 5.26, 12.35], [0.0, 7.92, 12.35], [-5.74, 4.5, 12.69], [-1.74, 7.16, 12.69], [-4.23, 8.08, 14.12], [-3.25, 5.42, 14.12], [-2.49, 7.32, 14.46], [-4.99, 4.66, 14.46], [-0.98, 6.13, 15.22], [-6.5, 3.47, 15.22], [0.0, 7.6, 15.98], [-7.48, 4.94, 15.98], [-3.25, 6.84, 16.32], [-4.23, 9.5, 16.32], [-6.72, 5.1, 17.75], [-0.76, 7.76, 17.75], [-4.99, 4.33, 18.09], [-2.49, 6.99, 18.09], [-3.47, 8.47, 18.83], [-4.01, 5.8, 18.83], [-7.48, 4.61, 19.6], [-0.0, 7.26, 19.58], [-5.75, 3.86, 19.96], [-1.72, 6.5, 19.96], [-4.21, 7.43, 21.28], [-8.26, 4.74, 21.34], [-2.48, 6.62, 21.72], [-4.98, 4.02, 21.72], [-0.98, 5.47, 22.59], [-1.53, 8.11, 22.49], [0.09, 6.99, 23.07], [-7.61, 4.24, 23.13], [-3.29, 6.14, 23.51], [-4.26, 8.73, 23.58], [0.73, 3.52, 6.88], [-8.21, 6.18, 6.87], [2.32, 2.64, 7.3], [-9.79, 5.3, 7.3], [-5.94, 6.75, 7.86], [3.45, 4.09, 7.86], [-5.03, 8.25, 8.68], [-7.43, 5.59, 8.68], [1.71, 2.19, 9.11], [0.78, 4.85, 9.11], [-6.71, 5.75, 10.46], [-5.75, 8.41, 10.46], [-4.98, 10.3, 10.83], [-7.48, 7.65, 10.83], [1.51, 3.79, 11.59], [0.98, 1.13, 11.59], [2.49, 5.26, 12.35], [-4.99, 7.92, 12.35], [-5.74, 9.82, 12.69], [-6.72, 7.16, 12.69], [0.76, 2.76, 14.12], [-8.23, 5.42, 14.12], [-7.48, 7.32, 14.46], [-4.99, 9.98, 14.46], [-5.97, 6.13, 15.22], [-6.5, 8.79, 15.22], [-4.99, 7.6, 15.98], [2.49, 4.94, 15.98], [-8.23, 6.84, 16.32], [0.76, 4.18, 16.32], [3.25, 5.1, 17.75], [-5.74, 7.76, 17.75], [-4.99, 9.65, 18.09], [-7.48, 6.99, 18.09], [1.51, 3.14, 18.84], [-8.99, 5.8, 18.84], [2.48, 4.61, 19.61], [-5.0, 7.27, 19.58], [-5.76, 9.17, 19.97], [-6.72, 6.51, 19.98], [0.75, 2.05, 21.37], [1.73, 4.74, 21.34], [-7.48, 6.64, 21.77], [-5.03, 9.35, 21.73], [-5.96, 5.47, 22.54], [-6.5, 8.12, 22.56], [-4.87, 6.97, 23.02], [2.41, 4.36, 23.18], [-8.18, 6.04, 23.61], [0.79, 3.45, 23.52], [-4.25, 3.52, 6.88], [1.76, 6.18, 6.87], [-2.67, 2.64, 7.3], [0.18, 5.3, 7.3], [-0.96, 1.43, 7.86], [-1.53, 4.09, 7.86], [-0.04, 2.93, 8.68], [2.54, 5.59, 8.68], [-3.27, 2.19, 9.11], [-4.2, 4.85, 9.11], [3.26, 5.75, 10.46], [-0.77, 3.09, 10.46], [0.0, 4.99, 10.83], [-2.49, 2.33, 10.83], [-3.47, 3.79, 11.59], [0.98, 6.45, 11.59], [-2.49, 5.26, 12.35], [0.0, 2.6, 12.35], [-0.76, 4.5, 12.69], [-1.74, 1.84, 12.69], [-4.23, 2.76, 14.12], [1.74, 5.42, 14.12], [-2.49, 2.0, 14.46], [0.0, 4.66, 14.46], [-0.98, 0.81, 15.22], [-1.51, 3.47, 15.22], [0.0, 2.28, 15.98], [-2.49, 4.94, 15.98], [1.74, 6.84, 16.32], [-4.23, 4.18, 16.32], [-1.74, 5.1, 17.75], [-0.76, 2.44, 17.75], [0.0, 4.33, 18.09], [-2.49, 1.67, 18.09], [-3.47, 3.14, 18.82], [0.98, 5.8, 18.82], [-2.48, 4.6, 19.59], [0.01, 1.95, 19.61], [-0.75, 3.84, 19.98], [-1.73, 1.19, 19.97], [0.78, 7.41, 21.28], [-3.24, 4.75, 21.32], [-2.46, 1.38, 21.74], [-0.02, 3.98, 21.77], [4.01, 5.48, 22.58], [-1.52, 2.83, 22.59], [0.13, 1.64, 23.26], [-2.62, 4.32, 23.25], [1.69, 6.15, 23.5], [-4.27, 3.44, 23.48], [-0.98, 8.38, 43.5], [-3.54, 3.32, 43.14], [-6.64, 3.95, 43.17], [-7.32, 4.85, 42.84], [-3.86, 3.68, 40.76], [1.07, 6.49, 40.35], [-4.54, 4.48, 40.25], [-5.22, 5.29, 39.73], [0.63, 7.2, 38.12], [-5.9, 5.3, 37.34], [-0.26, 7.37, 37.37], [-1.15, 7.54, 36.63], [-6.07, 6.37, 35.24], [-1.37, 8.45, 34.46], [-3.22, 2.55, 34.49], [-4.11, 2.72, 33.75], [-6.53, 4.2, 32.36], [-4.33, 3.63, 31.58], [-7.42, 4.37, 31.61], [0.42, 5.87, 30.87], [-4.92, 3.71, 29.11], [0.04, 6.54, 28.56], [-5.66, 4.51, 28.67], [-6.4, 5.31, 28.23], [-0.36, 6.95, 25.64], [-6.93, 5.73, 25.75], [-1.07, 7.89, 25.52], [-1.76, 8.81, 25.38], [2.76, 4.39, 43.5], [-4.79, 9.96, 43.14], [2.09, 5.28, 43.17], [1.4, 6.18, 42.84], [-5.11, 10.33, 40.76], [-5.16, 7.82, 40.35], [-0.8, 0.49, 40.25], [-1.48, 1.3, 39.73], [-5.6, 8.53, 38.12], [-2.16, 1.31, 37.34], [-6.5, 8.7, 37.37], [2.59, 3.55, 36.63], [-2.33, 2.38, 35.24], [2.37, 4.46, 34.46], [-4.46, 9.2, 34.49], [-5.35, 9.37, 33.75], [2.2, 5.53, 32.36], [4.4, 4.96, 31.58], [1.31, 5.7, 31.61], [-5.82, 7.2, 30.87], [3.67, 5.1, 29.19], [-6.2, 7.79, 28.66], [3.07, 5.92, 28.6], [-2.52, 1.41, 28.01], [-6.33, 7.87, 26.3], [-2.8, 1.77, 25.46], [3.18, 3.51, 25.82], [2.73, 4.47, 25.33], [-3.47, 5.72, 43.5], [-1.05, 5.98, 43.14], [-4.14, 6.61, 43.17], [-4.83, 7.51, 42.84], [-1.37, 6.34, 40.76], [-1.42, 3.83, 40.35], [-2.04, 7.14, 40.25], [-2.72, 7.95, 39.73], [-1.87, 4.54, 38.12], [-3.4, 7.96, 37.34], [-2.76, 4.71, 37.37], [-3.65, 4.88, 36.63], [-3.57, 9.03, 35.24], [-3.87, 5.79, 34.46], [-0.73, 5.21, 34.49], [-1.62, 5.38, 33.75], [-4.04, 6.86, 32.36], [-1.84, 6.29, 31.58], [-4.93, 7.03, 31.61], [-2.08, 3.21, 30.87], [-2.36, 6.35, 29.2], [-2.45, 3.9, 28.59], [-3.06, 7.19, 28.76], [-3.75, 8.02, 28.31], [-2.26, 4.18, 25.37], [-3.97, 8.08, 25.81], [-3.08, 4.88, 25.9], [-3.86, 5.55, 26.41], [0.27, 1.73, 43.5], [-7.28, 7.31, 43.14], [-0.4, 2.62, 43.17], [-1.09, 3.52, 42.84], [-7.6, 7.67, 40.76], [-7.65, 5.16, 40.35], [1.7, 3.15, 40.25], [1.02, 3.96, 39.73], [-8.1, 5.87, 38.12], [0.33, 3.97, 37.34], [-8.99, 6.04, 37.37], [0.09, 0.89, 36.63], [0.17, 5.04, 35.24], [-0.13, 1.8, 34.46], [-6.96, 6.54, 34.49], [-7.85, 6.71, 33.75], [-0.3, 2.87, 32.36], [1.9, 2.3, 31.58], [-1.19, 3.04, 31.61], [-8.31, 4.54, 30.87], [1.25, 2.43, 29.17], [-8.78, 5.16, 28.71], [0.65, 3.25, 28.58], [0.05, 4.07, 27.98], [-9.31, 5.26, 26.46], [0.09, 4.39, 25.43], [0.11, 0.78, 25.87], [-0.44, 1.63, 25.27]], "largest_force_eV_per_A": 0.062}, "notes_on_the_results": {"warnings": ["The slab of NaN₃ carries a field, by which its levels are put 0.29 eV lower at the interface than in its middle. The values are less sure for that.", "In the slab of NaN₃, the elements' potentials have shifted from the bulk's by amounts that differ by 0.62 eV, and their mean places its edges.", "The joined cell has rearranged, moving an atom of N in NaN₃ by 1.6 Å, and another search could end elsewhere.", "Alone, the slab of NaN₃ has rearranged, moving an atom of N by 1.2 Å, much as in the joined cell. Its bare levels are that slab's, and the work is measured against it.", "In the joined cell, through much of the slab of NaN₃, some distances between neighbours have changed by about 0.6 Å beyond any strain, so it may no longer have the structure that is named."]}, "run_times": ["structure search with the learned potential PET-MAD and D3 (262 atoms): 784 s on 16 vCPUs (Intel Xeon).", "r²SCAN+rVV10 potentials and edges of a bulk crystal in our DFT code, 2 runs (4 to 10 atoms): 3 to 5 s each on 16 vCPUs (AMD EPYC).", "HSE06 band edges of a bulk crystal in our DFT code, 2 runs (4 to 10 atoms): 7 s each on 16 vCPUs (AMD EPYC).", "r²SCAN+rVV10 relaxation of a slab in our DFT code, 3 runs (112 to 262 atoms): 40 to 430 s each on 16 vCPUs (AMD EPYC, Intel Xeon).", "r²SCAN+rVV10 single point of a slab in our DFT code, 3 runs (112 to 262 atoms): 54 to 471 s each on 16 vCPUs (Intel Xeon)."]}